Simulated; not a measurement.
{"formula": "In4AtBr3", "space_group": "Cmmm", "property": "Bader charges", "method": {"name": "r²SCAN+rVV10, with Bader's analysis of the density", "program": "our DFT code", "known_error": "In our tests on over 100 crystals, our DFT code's and VASP's mean charges of an element differed by 0.01 e in the median, and by about 0.3 e at most, in perchlorates, where our DFT code's match a calculation with all the electrons."}, "notes": ["A Bader charge is not an oxidation state: in a salt it's usually smaller, and in an alloy it also counts how the atoms share the space.", "Our own script averages the atoms' charges, and gives any maximum of the density on a bond between two like atoms of a non-metal or metalloid to those atoms.", "The values leave out spin–orbit coupling.", "The remaining notes are on the crystal's structure and ground state.", "Nearly all the compounds of At from which the hull is built are copies of like elements' compounds, so a missing competing phase is likelier than usual.", "Spin–orbit coupling, left out unless a result names it, is strong in At. In our r²SCAN tests it raised four astatides' formation energies by 0.2 eV per At atom, lowered KAtF₄'s by as much, and narrowed the astatides' gaps by up to 0.9 eV.", "With spin–orbit coupling a gap in r²SCAN+rVV10 is usually too narrow, so it needn't be nearer the real one than the gap without."], "caution": "The crystal's structure or ground state is in some doubt; see the notes after the results.", "values": {"mean_charges_e": {"In": 0.67, "At": -0.54, "Br": -0.72}, "mean_basin_volumes_Å3": {"In": 31.7, "At": 51.0, "Br": 39.3}}, "structure": {"cell": {"a": 9.301, "b": 13.334, "c": 4.769}, "sites": [["In", "4g", 0.2338, 0, 0], ["In", "4j", 0, 0.2425, 0.5], ["At", "2c", 0.5, 0, 0.5], ["Br", "2d", 0, 0, 0.5], ["Br", "4e", 0.25, 0.25, 0]], "relaxed_in": "r²SCAN+rVV10", "starting_structure": "a guess, made by putting other elements into another crystal's structure, with its cell estimated from like compounds, by learned potentials and a fit to DFT's volumes"}, "ground_state": {"method": "r²SCAN+rVV10", "program": "our DFT code", "energy_above_hull_meV_per_atom": 79, "magnetic_order": "none"}, "notes_on_the_results": {"notes": ["The remaining notes are on the crystal's structure and ground state.", "At its size, the gap in r²SCAN+rVV10 is typically 20 to 40% too narrow, by our tests, and can be under half the real one."]}, "run_times": {"this_property": ["Our DFT code, r²SCAN+rVV10 single point with Bader charges (8 atoms, 120 k-points): 27 s on 4 vCPUs (Intel Xeon)."]}}